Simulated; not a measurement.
{"series": "Adsorption of Ti(OiPr)4 on β-Ga₂O₃(010)", "what_changes": "how the surface is ended", "about": "These values are gathered from the members' own records, and the series may have further members that aren't given here. A pair of members is compared in the methods that have both. The methods disagree on it if two put it in opposite orders, each by more than any stated margin, and it's otherwise too close to tell if one is within that margin. Signs are counted likewise. A percentage is null where the mean size is within the margin. Agreement between methods doesn't show that they're right.", "quantities": [{"quantity": "adsorption energy, in eV", "methods_and_checks": ["Plane-wave PAW DFT, with one adsorbate in a periodic slab's cell. A learned potential proposed the poses, r²SCAN+rVV10 relaxed the best, and the other functionals took its lowest structure, which they relaxed again on metals and left as it was elsewhere, so another form may be lower in them. Each value is for the lowest structure found in which the adsorbate stays whole, counted from the clean slab and the free adsorbate, and is negative for binding. A member that reacted in every start, or in effect in its lowest structure, is missing. Reactions weren't searched for and no barrier was calculated, so a member with no remark on a lower product may be only metastable too. Members can also differ in their cell, as each one's coverage shows, and unlike surfaces in their slab's thickness and in how fully they're ended."], "members": [{"member": "bare β-Ga₂O₃(010)", "note": "0.5 per nm²; Ti bonded to the surface's O at 1.98 Å; counted from a metastable form of the clean slab; its class is unchecked against measurements", "r²SCAN+rVV10": -4.93, "rev-vdW-DF2": -4.04, "RPBE-D3": -3.65, "HSE06-D3": -4.84, "ωB97M-V": -5.05}, {"member": "fluorinated β-Ga₂O₃(010), with 2.9 terminal F and 8.7 bridging F per nm²", "note": "0.5 per nm²; Ti bonded to the surface's F at 2.00 Å; counted from a metastable form of the clean slab; its class is unchecked against measurements", "r²SCAN+rVV10": -3.48, "rev-vdW-DF2": -2.78, "RPBE-D3": -2.37, "HSE06-D3": -3.16, "ωB97M-V": -3.44}, {"member": "hydroxylated β-Ga₂O₃(010), with 5.8 terminal OH and 5.8 bridging OH per nm²", "note": "0.5 per nm²; Ti bonded to the surface's O at 2.08 Å, hydrogen-bonded; counted from a metastable form of the clean slab; its class is unchecked against measurements", "r²SCAN+rVV10": -2.0, "rev-vdW-DF2": -1.57, "RPBE-D3": -1.51, "HSE06-D3": -1.89, "ωB97M-V": -1.99}], "agreement": {"margin": 0.05, "all methods": {"on_each_member's_sign": {"agree": 3, "disagree": 0}, "on_each_pair's_order": {"agree": 3, "disagree": 0}}, "rev-vdW-DF2 against r²SCAN+rVV10": {"on_each_member's_sign": {"agree": 3, "disagree": 0}, "on_each_pair's_order": {"agree": 3, "disagree": 0}, "mean_difference": 0.673, "mean_absolute_difference_as_percent_of_the_mean_size": 19.4, "mean_absolute_difference_in_changes_between_members_as_percent_of_their_mean_size": 15.7}, "RPBE-D3 against r²SCAN+rVV10": {"on_each_member's_sign": {"agree": 3, "disagree": 0}, "on_each_pair's_order": {"agree": 3, "disagree": 0}, "mean_difference": 0.96, "mean_absolute_difference_as_percent_of_the_mean_size": 27.7, "mean_absolute_difference_in_changes_between_members_as_percent_of_their_mean_size": 27.0}, "HSE06-D3 against r²SCAN+rVV10": {"on_each_member's_sign": {"agree": 3, "disagree": 0}, "on_each_pair's_order": {"agree": 3, "disagree": 0}, "mean_difference": 0.173, "mean_absolute_difference_as_percent_of_the_mean_size": 5.0, "mean_absolute_difference_in_changes_between_members_as_percent_of_their_mean_size": 7.8}, "ωB97M-V against r²SCAN+rVV10": {"on_each_member's_sign": {"agree": 3, "disagree": 0}, "on_each_pair's_order": {"agree": 3, "disagree": 0}, "mean_difference": -0.0233, "mean_absolute_difference_as_percent_of_the_mean_size": 1.6, "mean_absolute_difference_in_changes_between_members_as_percent_of_their_mean_size": 5.5}}}]}